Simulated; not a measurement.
{"series": "Adsorption of light diatomic gases on Mo(110), with half a layer of O in threefold hollows (2×1)", "what_changes": "the molecule", "about": "These values are gathered from the members' own records, and the series may have further members that aren't given here. A pair of members is compared in the methods that have both. The methods disagree on it if two put it in opposite orders, each by more than any stated margin, and it's otherwise too close to tell if one is within that margin. Signs are counted likewise. A percentage is null where the mean size is within the margin. Agreement between methods doesn't show that they're right.", "quantities": [{"quantity": "adsorption energy, in eV", "methods_and_checks": ["Plane-wave PAW DFT, with one adsorbate in a periodic slab's cell. A learned potential proposed the poses, r²SCAN+rVV10 relaxed the best, and the other functionals took its lowest structure, which they relaxed again on metals and left as it was elsewhere, so another form may be lower in them. Each value is for the lowest structure found in which the adsorbate stays whole, counted from the clean slab and the free adsorbate, and is negative for binding. A member that reacted in every start, or in effect in its lowest structure, is missing. Reactions weren't searched for and no barrier was calculated, so a member with no remark on a lower product may be only metastable too. Members can also differ in their cell, as each one's coverage shows, and unlike surfaces in their slab's thickness and in how fully they're ended."], "members": [{"member": "H2", "note": "0.9 per nm²; H bonded to the surface's Mo at 1.91 Å; its class is unchecked against measurements", "r²SCAN+rVV10": -0.11, "rev-vdW-DF2": -0.04, "vdW-DF2": -0.07, "RPBE": 0.19}, {"member": "N2", "note": "0.9 per nm²; N bonded to the surface's Mo at 2.15 Å; its class is unchecked against measurements", "r²SCAN+rVV10": -0.36, "rev-vdW-DF2": -0.32, "vdW-DF2": -0.12, "RPBE": 0.12}, {"member": "CO", "note": "0.9 per nm²; C bonded to the surface's Mo at 2.01 Å; its class is unchecked against measurements", "r²SCAN+rVV10": -1.37, "rev-vdW-DF2": -1.27, "vdW-DF2": -0.83, "RPBE": -0.84}, {"member": "NO", "note": "0.9 per nm²; N bonded to the surface's Mo at 2.00 Å, with 2 Mo–O bonds of the slab opened; its class is unchecked against measurements", "r²SCAN+rVV10": -3.06, "rev-vdW-DF2": -2.98, "vdW-DF2": -2.26, "RPBE": -2.21}], "agreement": {"margin": 0.05, "all methods": {"on_each_member's_sign": {"agree": 2, "disagree": 2}, "on_each_pair's_order": {"agree": 5, "disagree": 0, "too_close_to_tell": 1}}, "rev-vdW-DF2 against r²SCAN+rVV10": {"on_each_member's_sign": {"agree": 3, "disagree": 0, "too_close_to_tell": 1}, "on_each_pair's_order": {"agree": 6, "disagree": 0}, "mean_difference": 0.0725, "mean_absolute_difference_as_percent_of_the_mean_size": 5.9, "mean_absolute_difference_in_changes_between_members_as_percent_of_their_mean_size": 1.9}, "vdW-DF2 against r²SCAN+rVV10": {"on_each_member's_sign": {"agree": 4, "disagree": 0}, "on_each_pair's_order": {"agree": 5, "disagree": 0, "too_close_to_tell": 1}, "mean_difference": 0.405, "mean_absolute_difference_as_percent_of_the_mean_size": 33.1, "mean_absolute_difference_in_changes_between_members_as_percent_of_their_mean_size": 26.2}, "RPBE against r²SCAN+rVV10": {"on_each_member's_sign": {"agree": 2, "disagree": 2}, "on_each_pair's_order": {"agree": 6, "disagree": 0}, "mean_difference": 0.54, "mean_absolute_difference_as_percent_of_the_mean_size": 44.1, "mean_absolute_difference_in_changes_between_members_as_percent_of_their_mean_size": 17.2}}}]}